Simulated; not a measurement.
{"title": "Diffusion of Cl through Ta₂N, as an interstitial", "series": ["Cl in conducting nitrides, between the sites", "Light impurities in Ta₂N, between the sites"], "method": "Plane-wave PAW DFT in VASP 6.6.1, in a neutral periodic cell of the ideal crystal, of fixed size, with no spin–orbit coupling. The supercells have no spin, though PBEsol tested the guest's main structures for a moment. The learned potentials PET-OMat-S 1.0 and PET-MAD-S 1.6 proposed structures and shaped the optimiser's steps, and give none of the values. r²SCAN relaxed them with quicker settings: a coarse 2×2×2 k-mesh, a smearing of 0.2 eV, a cutoff of 400 eV, and softer PAW datasets, some with fewer semicore shells. Those also gave the guest's force constants, by central differences with the host held still. Its final energies are single points at 500 eV, with the recommended or harder datasets, on a 5×5×5 mesh in the coarse mesh's density (Harris's energy), extrapolated from a smearing of 0.1 eV to none. For those each structure was given any symmetry that it had within 0.1 Å, and stretched to those datasets' lattice, which was relaxed at 800 eV. r²SCAN+rVV10, PBEsol and RPBE gave single points at those structures on the coarse mesh, stretched to each one's own lattice (for r²SCAN+rVV10 only to first order, by the pressure), and take r²SCAN's correction for the mesh and its force constants. Each relaxed its own gases and elements.", "search": "Between them the potentials found 45 forms and tried 148 paths. r²SCAN's runs on those that could matter numbered 49 for single points, 8 for relaxations and 4 for searches for saddles. Each new saddle that converged was followed down to its ends. Twenty random cases were searched again, harder and from another seed but with the same potentials. They gave no path that was over 0.02 eV (1%) lower. The guest may push out a host atom that stays near, but the crystal has no other defect. In a real film, grain boundaries are often much faster than the lattice.", "definitions": "A migration barrier is the highest saddle of the lowest path found on which the guest can travel without end in those directions, over its lowest form. Directions are on the conventional cell's three axes. The diffusivity is a lone interstitial's, from harmonic transition-state theory for each hop found, summed over the crystal's network of them. It counts only the guest's own vibrations, and leaves out the host's, tunnelling, recrossing, expansion, melting and changes of phase. The theory fails where a barrier is under a few kT, and an error of 0.1 eV is 0.75 decades at 400 °C. The activation energy and D₀ are those of the tangent to ln D against 1/kT. The permeability is the interstitials' steady flux times a film's thickness, with 1 bar of each named gas on one side and no guest on the other. It assumes a dilute solution, surfaces in equilibrium with the gases, and that no compound of the guest forms, so under a reactive gas it's only a coefficient, to be scaled down to the guest's real activity. A relaxation volume is the defect's swelling of the crystal at a fixed shape: the rise in the cell's pressure times its volume, over the bulk modulus for an even scaling of the perfect crystal. A free crystal's can differ much where the crystal is anisotropic or its atoms shift under pressure, and a small one even in sign. The strain energy is roughly what the even swelling would release, and hasn't been taken off.", "known_errors": "We found no sound measurement for this sort of guest and host, so these values are unchecked. In tests, a still finer mesh moved barriers by up to 0.04 eV (3%) in eight cases, harder datasets at 600 eV by up to 0.01 eV (1%) in six, and a self-consistent density by as much in five. The fine mesh's own correction can be 0.2 eV (about 10%), so the path that the coarse one chose may not be quite the lowest. The cell's size wasn't tested. Relaxation volumes come from the coarse mesh, and were up to 12% off for five interstitials, and probably about 20% for copper's vacancy, though one doubtful test gave 50%. A hop that seemed to lie well under the highest had only one single point, which can miss its top.", "doubts": ["Some of these results are doubtful; see the notes after them."], "host": {"name": "Ta₂N", "structure": "ε-Fe₂N type, a hexagonal metal with half its octahedral holes filled", "space_group": "P-31m (162)", "r²SCAN lattice constants, Å": [5.297, 5.297, 4.936], "r²SCAN bulk modulus, under a uniform stretch with no relaxation, GPa": 302, "supercell": "108 sites, about 12 Å or more from their images", "formation energy, eV per atom": {"r²SCAN": -1.01, "r²SCAN+rVV10": -1.06, "PBEsol": -1.05, "RPBE": -0.78}, "r²SCAN mean Bader charges, e": {"Ta": 0.9, "N": -1.81}}, "traps": "In r²SCAN, the N vacancy binds this guest by 2.49 eV. In r²SCAN, the Ta vacancy binds this guest by 4.79 eV. With vacancies in equilibrium, r²SCAN has at most about 10^-18 of the guests as interstitials at 400 °C. So a measured diffusivity would be that much lower, unless the guest moves faster with vacancies, which wasn't calculated. Such traps lower the effective diffusivity, but not the steady permeation by interstitials.", "values": {"migration barrier within the (0 0 1) plane, eV": {"static": {"r²SCAN": 0.55, "r²SCAN+rVV10": 0.56, "PBEsol": 0.73, "RPBE": 0.55}, "with zero-point energies": {"r²SCAN": 0.54, "r²SCAN+rVV10": 0.54, "PBEsol": 0.72, "RPBE": 0.54}}, "migration barrier in all three dimensions, eV": {"static": {"r²SCAN": 1.95, "r²SCAN+rVV10": 2.02, "PBEsol": 2.25, "RPBE": 1.79}, "with zero-point energies": {"r²SCAN": 1.95, "r²SCAN+rVV10": 2.01, "PBEsol": 2.24, "RPBE": 1.78}}, "agreement": "r²SCAN, r²SCAN+rVV10, PBEsol and RPBE put the lowest static barrier from 0.55 to 0.73 eV, a spread of 33% of r²SCAN's value.", "diffusivity in the fastest direction": {"direction, in r²SCAN at 400 °C": "within the (0 0 1) plane", "log₁₀ D, with D in m²/s": {"100 °C": {"r²SCAN": -14.4, "r²SCAN+rVV10": -14.5, "PBEsol": -16.8, "RPBE": -14.3}, "400 °C": {"r²SCAN": -11.1, "r²SCAN+rVV10": -11.2, "PBEsol": -12.4, "RPBE": -11.0}, "800 °C": {"r²SCAN": -9.7, "r²SCAN+rVV10": -9.7, "PBEsol": -10.4, "RPBE": -9.6}}, "activation energy at 400 °C, eV": {"r²SCAN": 0.54, "r²SCAN+rVV10": 0.54, "PBEsol": 0.72, "RPBE": 0.53}, "log₁₀ D₀ at 400 °C, with D₀ in m²/s": {"r²SCAN": -7.1, "r²SCAN+rVV10": -7.1, "PBEsol": -7.1, "RPBE": -7.0}}, "diffusivity in the slowest direction": {"direction, in r²SCAN at 400 °C": "along [0 0 1]", "log₁₀ D, with D in m²/s": {"100 °C": {"r²SCAN": -32.8, "r²SCAN+rVV10": -33.7, "PBEsol": -36.9, "RPBE": -30.5}, "400 °C": {"r²SCAN": -21.1, "r²SCAN+rVV10": -21.7, "PBEsol": -23.5, "RPBE": -19.9}, "800 °C": {"r²SCAN": -15.8, "r²SCAN+rVV10": -16.1, "PBEsol": -17.3, "RPBE": -15.0}}, "activation energy at 400 °C, eV": {"r²SCAN": 1.92, "r²SCAN+rVV10": 1.99, "PBEsol": 2.23, "RPBE": 1.76}, "log₁₀ D₀ at 400 °C, with D₀ in m²/s": {"r²SCAN": -6.7, "r²SCAN+rVV10": -6.8, "PBEsol": -6.8, "RPBE": -6.7}}, "log₁₀ of the permeability in the fastest direction, in atoms m⁻¹ s⁻¹": {"under Cl₂": {"100 °C": {"r²SCAN": -63.3, "r²SCAN+rVV10": -60.9, "PBEsol": -60.1, "RPBE": -67.9}, "400 °C": {"r²SCAN": -27.6, "r²SCAN+rVV10": -26.3, "PBEsol": -25.9, "RPBE": -30.2}, "800 °C": {"r²SCAN": -11.0, "r²SCAN+rVV10": -10.2, "PBEsol": -9.9, "RPBE": -12.7}}, "under HCl and H₂": {"100 °C": {"r²SCAN": -76.6, "r²SCAN+rVV10": -74.1, "PBEsol": -72.9, "RPBE": -80.3}, "400 °C": {"r²SCAN": -35.2, "r²SCAN+rVV10": -33.8, "PBEsol": -33.1, "RPBE": -37.3}, "800 °C": {"r²SCAN": -15.9, "r²SCAN+rVV10": -15.1, "PBEsol": -14.6, "RPBE": -17.2}}}}, "the lowest form, in r²SCAN": {"form": "The guest is on a site of N, 0.21 Å from its centre. An atom of N (2.7 Å from the guest) lies off the sites, or shares one.", "guest's nearest atoms' distances, Å": {"Ta": [2.32, 2.32, 2.32, 2.4, 2.4, 2.4], "N": [2.67]}, "guest's Bader charge, e": -1.19, "guest's Bader volume, Å³": 14.0, "quanta of the guest's vibrations, meV": [43, 43, 46], "relaxation volume, Å³": 14.7, "strain energy of the fixed cell, eV": 0.14, "atoms around the guest (x y z from it, Å)": "Ta 0.92 1.77 1.19; Ta 1.07 -1.68 1.19; Ta -1.99 -0.09 1.19; Ta 1.87 -0.06 -1.51; Ta -0.98 -1.59 -1.51; Ta -0.88 1.65 -1.51; N 0.00 0.00 -2.67; N 2.69 -1.53 -0.21; N -0.02 3.09 -0.21; N -2.67 -1.56 -0.21"}, "the highest saddle for travel within the (0 0 1) plane, in r²SCAN": {"on a hop in which": "the guest moves 1.37 Å", "form": "The guest lies 1.74 Å from the nearest site, which is one of Ta.", "guest's nearest atoms' distances, Å": {"Ta": [2.28, 2.28, 2.4, 2.4, 2.72, 2.72], "N": [2.65, 2.65, 2.8, 2.8]}, "guest's Bader charge, e": -1.01, "guest's Bader volume, Å³": 14.2, "quanta of the guest's vibrations across the path, meV": [44, 59], "relaxation volume, Å³": 15.2, "strain energy of the fixed cell, eV": 0.15, "atoms around the guest (x y z from it, Å)": "Ta -0.15 -1.61 1.60; Ta -1.47 0.67 -1.60; Ta -0.35 1.97 1.34; Ta 1.53 -1.29 -1.34; N 0.60 0.32 2.57; N 0.58 0.36 -2.57; Ta 2.36 0.35 1.31; Ta 1.48 1.86 -1.31; N 0.59 -2.74 -0.05; N -2.08 1.88 0.05; Ta -2.97 0.31 1.20; Ta -1.22 -2.73 -1.20; N -2.09 -1.18 -2.51; N -2.07 -1.22 2.51"}, "the highest saddle for travel in all three dimensions, in r²SCAN": {"on a hop in which": "the guest moves 1.64 Å", "form": "The guest lies 1.72 Å from the nearest site, which is one of Ta.", "guest's nearest atoms' distances, Å": {"Ta": [2.26, 2.28, 2.28, 2.55], "N": [2.42, 2.48, 2.48]}, "guest's Bader charge, e": -0.86, "guest's Bader volume, Å³": 13.9, "quanta of the guest's vibrations across the path, meV": [54, 66], "relaxation volume, Å³": 19.9, "strain energy of the fixed cell, eV": 0.26, "atoms around the guest (x y z from it, Å)": "Ta 1.01 0.00 -2.03; Ta -0.53 1.90 1.14; Ta -0.53 -1.90 1.14; N -1.10 0.00 2.16; N 1.80 -1.56 -0.67; N 1.80 1.56 -0.67; Ta 2.47 0.00 0.65; Ta -2.91 0.00 0.83; Ta -1.94 1.54 -1.78; Ta -1.94 -1.54 -1.78; N -1.02 0.00 -2.95; N -1.09 3.09 -0.54; N -1.09 -3.09 -0.54; Ta 0.69 0.00 3.28"}, "path": {"about": "These hops can be repeated without end, with any steps between forms that differ by under 0.35 Å, which are taken to have no barrier and aren't listed. Energies here are r²SCAN's with the quicker settings, which can be 0.1 eV or more off, over form A, which is the lowest. A form with no energy wasn't fully relaxed in DFT, and its shape may be a learned potential's. A is in none of these hops, so the barrier includes their forms' height over it, and reaching them from A may cost more.", "forms": {"A": {"energy, eV": 0.0, "form": "The guest is on a site of N, 0.21 Å from its centre. An atom of N (2.7 Å from the guest) lies off the sites, or shares one.", "guest's nearest atoms' distances, Å": {"Ta": [2.32, 2.32, 2.32, 2.4, 2.4, 2.4], "N": [2.67]}}, "B": {"energy, eV": 0.17, "form": "The guest lies 2.14 Å from the nearest site, which is one of Ta.", "guest's nearest atoms' distances, Å": {"Ta": [2.36, 2.36, 2.36, 2.36, 2.36, 2.36], "N": [2.62, 2.62, 3.02, 3.02, 3.02]}}, "C": {"energy, eV": 0.36, "form": "The guest lies 1.5 Å from the nearest site, which is one of Ta. Sites with no atom of their own within 0.7 Å: Ta (1.5 Å from the guest), Ta (1.5 Å from the guest). An atom of Ta (2.2 Å from the guest) lies off the sites, or shares one. An atom of Ta (2.2 Å from the guest) lies off the sites, or shares one.", "guest's nearest atoms' distances, Å": {"Ta": [2.23, 2.23, 2.53, 2.66, 2.69, 2.85], "N": [2.69, 2.77, 2.8, 2.86]}}}, "hops": [{"from": "B", "to": "C", "in which": "the guest moves 1.37 Å", "top, eV": 0.51}, {"from": "C", "to": "B", "in which": "the guest moves 1.37 Å", "top, eV": 0.51}]}, "notes_on_the_results": {"doubts": ["This crystal has empty places, and in the lowest interstitial at least one of its atoms has left its own site, which may take a high barrier. The values assume that such an atom stays near, though it may go off altogether and leave the guest with a vacancy.", "The fixed cell holds 0.26 eV of strain with the highest saddle of a further direction, and in a larger one its energy would probably be lower by half of that or more."]}, "run_times": ["a perfect crystal, relaxed in r²SCAN in VASP, 3 runs (1 to 9 atoms): 60 to 1,404 s each on 32 vCPUs (AMD EPYC, Intel Xeon).", "a perfect crystal, relaxed in PBEsol in VASP, 2 runs (1 to 9 atoms): 65 to 1,198 s each on 32 vCPUs (Intel Xeon).", "a perfect crystal, relaxed in RPBE in VASP, 2 runs (1 to 9 atoms): 53 to 1,016 s each on 32 vCPUs (AMD EPYC, Intel Xeon).", "a perfect crystal, relaxed in r²SCAN+rVV10 in VASP, 2 runs (1 to 9 atoms): 73 to 1,318 s each on 32 vCPUs (AMD EPYC).", "a reference gas, relaxed in r²SCAN in VASP, with its vibrations, 4 runs (2 atoms): 197 to 351 s each on 16 vCPUs (AMD EPYC).", "a reference gas, relaxed in PBEsol in VASP, with its vibrations, 4 runs (2 atoms): 118 to 195 s each on 16 vCPUs (AMD EPYC).", "a reference gas, relaxed in RPBE in VASP, with its vibrations, 4 runs (2 atoms): 90 to 185 s each on 16 vCPUs (AMD EPYC).", "a reference gas, relaxed in r²SCAN+rVV10 in VASP, with its vibrations, 4 runs (2 atoms): 550 to 1,448 s each on 16 vCPUs (AMD EPYC).", "single points in r²SCAN and r²SCAN+rVV10 in VASP, with Bader charges by critic2, and r²SCAN's levels on the fine mesh, 8 runs (108 to 109 atoms): 2,813 to 10,583 s each on 32 vCPUs (AMD EPYC, Intel Xeon).", "a PBEsol single point in VASP, on the coarse mesh, 8 runs (108 to 109 atoms): 565 to 1,016 s each on 16 vCPUs (AMD EPYC, Intel Xeon).", "a RPBE single point in VASP, on the coarse mesh, 8 runs (108 to 109 atoms): 798 to 1,829 s each on 16 vCPUs (AMD EPYC, Intel Xeon).", "a search for forms and paths with the learned potential PET-OMat-S 1.0, which only proposes structures (109 atoms): 731 s on 8 vCPUs (AMD EPYC).", "a search for forms and paths with the learned potential PET-MAD-S 1.6, which only proposes structures (109 atoms): 2,068 s on 8 vCPUs (AMD EPYC).", "the choice of the next runs, with any further paths from the learned potential PET-OMat-S 1.0, 8 runs: 2 to 23 s each on 4 vCPUs (AMD EPYC, Intel Xeon).", "a r²SCAN single point in VASP, to screen a proposed structure, 49 runs (109 atoms): 456 to 1,173 s each on 16 vCPUs (AMD EPYC, Intel Xeon).", "a r²SCAN relaxation in VASP, with the guest's force constants, 8 runs (109 atoms): 2,030 to 3,552 s each on 32 vCPUs (AMD EPYC, Intel Xeon).", "a r²SCAN search for a saddle in VASP, with the guest's force constants and a descent to its ends, 4 runs (109 atoms): 3,193 to 7,041 s each on 32 vCPUs (AMD EPYC, Intel Xeon).", "PBEsol single points in VASP, with and without spin, 2 runs (109 atoms): 1,027 to 1,478 s each on 16 vCPUs (AMD EPYC, Intel Xeon)."]}